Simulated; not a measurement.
{"series": "Ag at the Σ3 (112)[1-10] symmetric tilt boundary of fcc metals", "what_changes": "the host", "about": "These values are gathered from the members' own records, and the series may have further members that aren't given here. A pair of members is compared in the methods that have both. The methods disagree on it if two put it in opposite orders, each by more than any stated margin, and it's otherwise too close to tell if one is within that margin. Signs are counted likewise. A percentage is null where the mean size is within the margin. Agreement between methods doesn't show that they're right.", "quantities": [{"quantity": "segregation energy, in eV: the guest's lowest form at the boundary less its lowest in the bulk, so negative where it's bound", "methods_and_checks": ["r²SCAN relaxations, from a learned potential's search, with the other methods as single points on those structures, scaled to their own lattices. They're at 0 K, with one guest in a small periodic cell. In our tests on 14 cases in metals, twice the area moved the lowest segregation energy by 0.04 eV on average (6% of the mean size, and at most 0.20 eV), and the change in the work of separation by 0.05 eV on average (5% of the mean size, and at most 0.39 eV). Harder searches on other potentials found a form over 0.05 eV lower, in the bulk or at the boundary, in none of 40 random cases, and on the faces in 1 of 40. This sort missed its lab check, of segregation energies in metals. Differences between guests' enthalpies in one metal were off by 0.43 eV, or 139% of their measured size. The median of three of our higher-energy boundaries stood for a polycrystal. Ours is the lowest site's energy at 0 K, while a measurement is made hot, and averages over many sites."], "members": [{"member": "Cu", "r²SCAN": -0.27, "PBEsol": -0.24, "RPBE": -0.23}, {"member": "Rh", "r²SCAN": -0.38, "PBEsol": -0.37, "RPBE": -0.36}, {"member": "Ir", "r²SCAN": -0.45, "PBEsol": -0.44, "RPBE": -0.44}], "agreement": {"margin": 0.05, "all methods": {"on_each_member's_sign": {"agree": 3, "disagree": 0}, "on_each_pair's_order": {"agree": 3, "disagree": 0}}, "PBEsol against r²SCAN": {"on_each_member's_sign": {"agree": 3, "disagree": 0}, "on_each_pair's_order": {"agree": 3, "disagree": 0}, "mean_difference": 0.0167, "mean_absolute_difference_as_percent_of_the_mean_size": 4.5, "mean_absolute_difference_in_changes_between_members_as_percent_of_their_mean_size": 11.1}, "RPBE against r²SCAN": {"on_each_member's_sign": {"agree": 3, "disagree": 0}, "on_each_pair's_order": {"agree": 3, "disagree": 0}, "mean_difference": 0.0233, "mean_absolute_difference_as_percent_of_the_mean_size": 6.4, "mean_absolute_difference_in_changes_between_members_as_percent_of_their_mean_size": 16.7}}}, {"quantity": "change in the ideal work of separation, in eV for each guest, when the boundary is parted into two free faces, with the guest in its lowest form on or just under either face", "methods_and_checks": ["r²SCAN relaxations, from a learned potential's search, with the other methods as single points on those structures, scaled to their own lattices. They're at 0 K, with one guest in a small periodic cell. In our tests on 14 cases in metals, twice the area moved the lowest segregation energy by 0.04 eV on average (6% of the mean size, and at most 0.20 eV), and the change in the work of separation by 0.05 eV on average (5% of the mean size, and at most 0.39 eV). Harder searches on other potentials found a form over 0.05 eV lower, in the bulk or at the boundary, in none of 40 random cases, and on the faces in 1 of 40. This sort passed its lab check, of the sign of a guest's effect on cohesion in metals. Most of those measurements are loose, and the size of the change is unchecked."], "members": [{"member": "Cu", "r²SCAN": -0.49, "PBEsol": -0.45, "RPBE": -0.44}, {"member": "Rh", "r²SCAN": -1.09, "PBEsol": -1.12, "RPBE": -1.09}, {"member": "Ir", "r²SCAN": -1.61, "PBEsol": -1.57, "RPBE": -1.65}], "agreement": {"margin": 0.05, "all methods": {"on_each_member's_sign": {"agree": 3, "disagree": 0}, "on_each_pair's_order": {"agree": 3, "disagree": 0}}, "PBEsol against r²SCAN": {"on_each_member's_sign": {"agree": 3, "disagree": 0}, "on_each_pair's_order": {"agree": 3, "disagree": 0}, "mean_difference": 0.0167, "mean_absolute_difference_as_percent_of_the_mean_size": 3.4, "mean_absolute_difference_in_changes_between_members_as_percent_of_their_mean_size": 6.3}, "RPBE against r²SCAN": {"on_each_member's_sign": {"agree": 3, "disagree": 0}, "on_each_pair's_order": {"agree": 3, "disagree": 0}, "mean_difference": 0.00333, "mean_absolute_difference_as_percent_of_the_mean_size": 2.8, "mean_absolute_difference_in_changes_between_members_as_percent_of_their_mean_size": 8.0}}}]}